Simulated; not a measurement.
{"formula": "Mg3Pd2In9", "space_group": "Immm", "property": "plasma frequency and Fermi velocity", "method": {"name": "r²SCAN", "program": "The DFT code and BoltzTraP2 26.3.1", "known_error": "In our tests on 28 metals, its plasma frequencies missed the measured ones by 13% in the median and were mostly too high, most of all in the magnets Fe and FeSn, at 1.7 and 2.6 times the measured."}, "notes": ["BoltzTraP2 interpolated the bands from 2106 irreducible k-points. The sums over the Fermi surface are at 300 K, without spin–orbit coupling. The plasma frequency is Drude's, unscreened. All electrons are taken to have one mean free path λ, which isn't calculated. Correlations that make electrons heavier are left out."], "structure": {"cell": {"a": 4.463, "b": 11.15, "c": 12.809}, "sites": [["Mg", "2a", 0, 0, 0], ["Mg", "4i", 0, 0, 0.3227], ["Pd", "4h", 0, 0.1605, 0.5], ["In", "2d", 0.5, 0, 0.5], ["In", "8l", 0, 0.2936, 0.1418], ["In", "8l", 0, 0.3717, 0.3647]], "relaxed_in": "r²SCAN", "starting_structure": "a guess, made by putting other elements into a known structure and scaling its cell"}, "values": {"plasma_frequency_eV": 5.34, "rms_fermi_velocity_1e5_m_per_s": 8.81, "resistivity_times_mean_free_path_1e-16_ohm_m2": 16.1, "lowest_plasma_frequency_eV": 4.98, "highest_plasma_frequency_eV": 5.8, "resistivity_times_mean_free_path_along_best_axis_1e-16_ohm_m2": 14.3, "resistivity_times_mean_free_path_along_worst_axis_1e-16_ohm_m2": 17.4}, "ground_state": {"method": "r²SCAN", "program": "dft", "energy_above_hull_meV_per_atom": 101, "magnetic_order": "none"}, "notes_on_the_results": {"notes": ["The plasma frequency is 5.80 eV along a, 5.19 along c and 4.98 along b, with a root mean square of 5.34. On their own k-mesh, these sums have 0.32 states per eV and atom at the Fermi level.", "The resistivity times λ is 14.3 × 10⁻¹⁶ Ω m² along a, 17.0 along c and 17.4 along b, with a harmonic mean of 16.1."]}, "run_times": {"this_property": ["r²SCAN single point with band energies, 10 runs (14 atoms, 135 k-points): from 11 s (bands at 54 k-points) to 70 s (bands at 282 k-points) on 16 vCPUs, summing to 7.1 min.", "BoltzTraP2, band interpolation and Boltzmann transport, 5 runs (14 atoms, 11 bands): from 9 s (54 irreducible k-points) to 32 s (2,106 irreducible k-points) on 4 vCPUs, summing to 77 s.", "Together these used 2.0 vCPU-hours."]}}